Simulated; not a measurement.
{"material": "Fm-3m Au(111) on C2/c Al₂Ge₂O₇(11-1)", "family": "metals on semiconductors and insulators", "design": {"substrate": "Al2Ge2O7", "film": "Au", "fit": 1}, "method": "One abrupt interface between two stoichiometric slabs in vacuum, at 0 K, with the film strained to the substrate. Indices are on the axes of each space group's standard setting. Each crystal was relaxed beforehand in r²SCAN+rVV10 in VASP. The learned potential PET-MAD ranked its faces and endings, and with D3 chose the arrangement, and but for magnetic metals and some other magnets set the film's thinning and inner displacements and each slab's far face, which DFT holds as they are. r²SCAN+rVV10 in our DFT code (PAW, 480 eV, dipole correction) relaxed up to 6 Å on each side of the interface, and the same atoms of each slab alone, for up to three pairs of endings. The values are those of the pair with the highest work of separation less the cost of its two cuts, which is the potential's less what the bare slabs gain in DFT. Band edges are those of the unstrained bulk crystals in HSE06, plus any spin–orbit shift from r²SCAN in VASP, lined up by the atoms' potentials in each slab's middle, and followed to the interface along any field there.", "check_against_measurements": {"summary": "The barriers were compared with published measurements on 249 pairs, whatever face was measured and with a pair's two barriers related by its measured gap, and were 0.45 eV off for electrons and 0.53 for holes (root mean square), with the largest misses on wide gaps. Their differences between two substrates under one metal beat predicting none, though for electrons only narrowly without the gaps of over 5 eV, but those between two metals on one substrate didn't: they were 0.44 eV off against 0.38, though 70% of those measured at 0.2 eV or more had the right sign. The works were compared with those of 62 pairs, mostly from liquid drops on ceramics or glass and then raised by 28% (the median by which the solid metals' calculated surface energies exceed their liquids' measured surface tensions), and were 0.76 J/m² too high on average, most of all on nitrides, SiC and diamond, and their differences were worse than predicting none (1.04 against 0.54 J/m²). The dipole is unchecked. Where two metals' barriers were calculated to differ by 0.65 eV or more, the measured difference was typically a third of that, so a ranking of metals is the calculation's, and may not hold in real contacts. The 25 electron barriers that were calculated at 0.6 eV or less, with 1.5 eV or more for holes, were 0.5 eV too low on average. About a fifth of the library was added after this comparison: most of its magnets, ordered alloys and semimetals, every crystal of over 24 atoms, and those with Pr, Nd or a noble gas. Eleven electron barriers with those metals, seven of them Cr's, were then 0.77 eV off, or 0.43 without Cr on BN, which was 2.2 eV too low. Three more were stopped unfinished.", "properties": {"electron barrier": {"bar": "missed, with an error in a change of substrate of 0.63 eV, against a bar of 0.40 and 1.31 for predicting no change", "least_change_taken_as_resolved": "0.65 eV"}, "hole barrier": {"bar": "missed, with an error in a change of substrate of 0.80 eV, against a bar of 0.40 and 1.71 for predicting no change", "least_change_taken_as_resolved": "0.8 eV"}}, "failed": {"a barrier's change between two metals on one substrate": "an error of 0.44 eV, against a bar of 0.40 and 0.38 for predicting no change", "work of separation": "an error in a change of 1.04 J/m², against a bar of 0.45 and 0.54 for predicting no change"}}, "warnings": ["Nothing tests how far the two crystals would react in time, or whether this interface could be grown. Other faces, endings or oxygen contents can give very different values."], "caution": "Some of these results are doubtful; see the notes after them.", "substrate": {"formula": "Al2Ge2O7", "space_group": "C2/c", "lattice_lengths_A": [7.105, 7.725, 9.703], "face": "(11-1)", "cells_in_the_ending": 1, "outer_planes_before_relaxing": "AlO₃, AlO at 0.7 Å, Ge₂ at 1.2 Å, O₃ at 1.8 Å", "on_the_relaxed_bare_face": "each element's outermost atom lies at a depth of 0.0 Å for O, 0.6 Å for Al and 1.0 Å for Ge", "hse06_gap_eV": 5.66, "r2scan_rvv10_gap_without_spin_orbit_coupling_eV": 4.42, "spin_orbit_coupling_included": true, "bare_ionisation_energy_eV": 9.15, "bare_electron_affinity_eV": 3.49}, "film": {"formula": "Au", "space_group": "Fm-3m", "lattice_lengths_A": [4.112, 4.112, 4.112], "face": "(111)", "cells_in_the_ending": 1, "outer_planes_before_relaxing": "Au, Au at 2.4 Å", "note": "The lattice lengths are the unstrained crystal's, and the bare levels the strained film's.", "bare_work_function_eV": 5.25}, "fit": "14 cells of Au(111) on 2 of Al₂Ge₂O₇(11-1), with [2-1-1] along [101], in 99.7 Å² and 246 atoms; the film is strained by +0.2% and −2.9% in the plane and +1.9% along its normal", "values": {"electron_barrier_eV": 1.72, "hole_barrier_eV": 3.94, "work_of_separation_J_per_m2": 0.53, "shortest_distance_across_A": 2.51, "interface_dipole_eV": 0.04}, "standard_errors": {}, "definitions": {"electron_barrier_eV": "The substrate's conduction edge less the Fermi level.", "hole_barrier_eV": "The Fermi level less the substrate's valence edge.", "work_of_separation_J_per_m2": "The energy to part the interface into two relaxed slabs, with the film still strained.", "shortest_distance_across_A": "The shortest distance between an atom of the substrate and one of the film.", "interface_dipole_eV": "How far joining raises the film's levels against the substrate's, from where a common vacuum level puts them."}, "search": ["the learned potential PET-MAD, with D3's dispersion, relaxed 32 placings, and has a work of separation of 0.49 J/m² for this one", "Al₂Ge₂O₇ ends, before relaxing and in one cell of its face, in AlO₃, AlO at 0.7 Å, Ge₂ at 1.2 Å, O₃ at 1.8 Å"], "other_endings": [], "bonding": "shortest distance across 2.51 Å (Au–O, the film's atom first); contacts within 1.17 times their covalent radii and 0.7 Å of both atoms' shortest: Au–Al 2.0 per nm² at 2.60–3.00 Å", "structure": {"cell_A": [[-2.52, 9.498, 0.0], [-10.496, 0.0, 0.0], [0.0, 0.0, 44.8]], "symbols": "O O O Al O Al Ge Ge O O O O O O Ge Ge Al O Al O O O O O O Al O Al Ge Ge O O O O O O Ge Ge Al O Al O O O O O O Al O Al Ge Ge O O O O O O Ge Ge Al O Al O O O O O O Al O Al Ge Ge O O O O O O Ge Ge Al O Al O O O O O O Al O Al Ge Ge O O O O O O Ge Ge Al O Al O O O O O O Al O Al Ge Ge O O O O O O Ge Ge Al O Al O O O O O O Al O Al Ge Ge O O O O O O Ge Ge Al O Al O O O O O O Al O Al Ge Ge O O O O O O Ge Ge Al O Al O O O Au Au Au Au Au Au Au Au Au Au Au Au Au Au Au Au Au Au Au Au Au Au Au Au Au Au Au Au Au Au Au Au Au Au Au Au Au Au Au Au Au Au Au Au Au Au Au Au Au Au Au Au Au Au Au Au Au Au Au Au Au Au Au Au Au Au Au Au Au Au", "substrate_atoms": 176, "positions_from_the_learned_potential_A": [[-5.64, 8.17, 6.75], [-6.2, 0.91, 6.86], [-4.06, 3.18, 6.75], [-2.33, 0.04, 7.58], [-2.09, 5.64, 6.94], [-3.46, 4.68, 7.49], [-5.02, 1.97, 7.57], [-6.17, 6.75, 7.61], [-4.76, 5.77, 8.21], [-11.26, 2.93, 8.6], [-4.25, 8.81, 9.0], [-3.73, 1.03, 8.56], [-6.8, 7.37, 9.13], [-3.18, 4.2, 9.23], [-1.69, 3.52, 9.91], [-2.97, 8.07, 9.8], [-4.41, 5.26, 10.09], [-6.0, 4.75, 10.6], [-3.65, 0.97, 10.52], [-3.72, 6.79, 10.74], [-7.66, 9.4, 10.83], [-2.16, 2.08, 10.82], [-5.1, 9.38, 11.57], [-4.76, 2.11, 11.55], [-3.58, 4.67, 11.77], [-1.04, 0.96, 11.8], [-6.63, 6.95, 12.11], [-2.95, 6.27, 12.38], [-4.33, 3.38, 12.73], [-5.58, 8.13, 12.74], [-4.11, 7.33, 13.31], [-5.86, 3.98, 13.31], [-0.97, 0.72, 13.52], [-3.3, 2.74, 13.93], [-6.17, 8.98, 14.15], [-2.68, 5.63, 14.15], [-6.46, 4.83, 14.71], [-5.19, 0.08, 14.72], [-3.84, 6.69, 15.07], [-5.41, 6.02, 15.34], [-3.23, 2.51, 15.65], [-3.21, 8.29, 15.68], [-4.76, 1.39, 15.84], [-1.69, 3.61, 15.91], [-2.14, 1.36, 16.55], [-4.32, 3.59, 16.62], [-3.14, 6.18, 16.78], [-5.85, 2.47, 16.81], [-6.19, 8.45, 17.12], [-2.52, 7.78, 17.39], [-3.89, 4.89, 17.74], [-2.62, 0.15, 17.75], [-3.67, 8.84, 18.31], [-5.43, 5.49, 18.31], [-5.78, 2.23, 18.53], [-2.86, 4.25, 18.94], [-3.22, 0.99, 19.15], [-2.25, 7.14, 19.15], [-6.02, 6.34, 19.72], [-4.75, 1.59, 19.73], [-3.4, 8.2, 20.08], [-4.97, 7.53, 20.35], [-2.79, 4.03, 20.64], [-0.25, 0.31, 20.68], [-4.28, 2.85, 20.88], [-6.52, 5.13, 20.94], [-1.72, 2.92, 21.68], [-3.96, 5.14, 21.49], [-2.74, 7.71, 21.77], [-5.38, 3.97, 21.84], [-3.16, 0.3, 21.92], [-7.28, 9.27, 22.36], [-3.55, 6.41, 22.63], [-2.19, 1.5, 22.61], [-0.67, 0.81, 23.21], [-5.01, 6.98, 23.36], [-5.05, 3.78, 23.57], [-2.31, 5.73, 23.55], [-2.81, 1.97, 24.14], [-6.91, 8.8, 24.24], [-5.56, 7.79, 24.81], [-4.06, 3.03, 24.79], [-0.48, 0.3, 24.93], [-4.32, 8.82, 25.5], [-1.59, 4.96, 24.87], [-5.06, 1.86, 25.7], [-2.94, 4.1, 25.67], [-6.14, 6.59, 25.96], [-10.88, 8.17, 6.75], [-0.95, 0.91, 6.86], [-9.31, 3.18, 6.75], [-7.58, 0.04, 7.58], [-7.34, 5.64, 6.94], [-8.71, 4.68, 7.49], [-10.26, 1.97, 7.57], [-11.42, 6.75, 7.61], [-10.0, 5.77, 8.21], [-6.01, 2.93, 8.6], [-9.5, 8.81, 9.0], [-8.98, 1.03, 8.56], [-12.05, 7.37, 9.13], [-8.43, 4.2, 9.23], [-6.94, 3.52, 9.91], [-8.21, 8.07, 9.8], [-9.66, 5.26, 10.09], [-11.24, 4.75, 10.6], [-8.9, 0.97, 10.52], [-8.97, 6.79, 10.74], [-12.91, 9.4, 10.83], [-7.41, 2.08, 10.82], [-10.35, 9.38, 11.57], [-10.01, 2.11, 11.55], [-8.83, 4.67, 11.77], [-6.29, 0.96, 11.8], [-11.87, 6.95, 12.11], [-8.2, 6.27, 12.38], [-9.58, 3.38, 12.73], [-10.83, 8.13, 12.74], [-9.35, 7.33, 13.31], [-11.11, 3.98, 13.31], [-6.22, 0.72, 13.52], [-8.55, 2.74, 13.93], [-11.42, 8.98, 14.15], [-7.93, 5.63, 14.15], [-11.71, 4.83, 14.71], [-10.44, 0.08, 14.72], [-9.08, 6.69, 15.07], [-10.66, 6.02, 15.34], [-8.48, 2.51, 15.65], [-8.46, 8.29, 15.68], [-10.0, 1.39, 15.84], [-6.94, 3.61, 15.91], [-7.39, 1.36, 16.55], [-9.57, 3.59, 16.62], [-8.39, 6.18, 16.78], [-11.1, 2.47, 16.81], [-11.44, 8.45, 17.12], [-7.76, 7.78, 17.39], [-9.14, 4.89, 17.74], [-7.87, 0.15, 17.75], [-8.92, 8.84, 18.31], [-10.67, 5.49, 18.31], [-11.03, 2.23, 18.53], [-8.11, 4.25, 18.94], [-8.46, 0.99, 19.15], [-7.49, 7.14, 19.15], [-11.27, 6.34, 19.72], [-10.0, 1.59, 19.73], [-8.65, 8.2, 20.08], [-10.22, 7.53, 20.35], [-8.05, 4.04, 20.67], [-5.51, 0.31, 20.69], [-9.59, 2.89, 20.92], [-11.72, 5.1, 20.91], [-6.92, 2.89, 21.57], [-9.14, 5.04, 21.8], [-7.93, 7.67, 21.81], [-10.69, 4.0, 21.93], [-8.41, 0.36, 21.99], [-12.5, 9.24, 22.35], [-8.8, 6.48, 22.76], [-7.45, 1.6, 22.63], [-5.98, 0.84, 23.26], [-10.32, 7.2, 23.18], [-10.75, 3.96, 23.89], [-7.97, 6.02, 24.18], [-8.21, 2.41, 23.96], [-12.19, 8.74, 24.28], [-10.78, 7.76, 24.77], [-9.51, 3.06, 24.9], [-5.68, 0.35, 24.98], [-9.56, 8.83, 25.46], [-7.68, 5.63, 25.83], [-10.37, 1.77, 25.7], [-8.71, 4.16, 25.99], [-11.2, 6.3, 25.68], [-8.71, 2.1, 38.05], [-7.1, 1.64, 35.57], [-8.3, 0.52, 33.14], [-8.74, 2.1, 30.74], [-7.14, 1.63, 28.3], [-10.75, 4.13, 38.05], [-9.14, 3.68, 35.57], [-10.34, 2.55, 33.14], [-10.78, 4.14, 30.72], [-9.18, 3.67, 28.38], [-2.29, 6.17, 38.05], [-11.18, 5.71, 35.57], [-1.88, 4.59, 33.14], [-2.32, 6.16, 30.72], [-11.22, 5.72, 28.28], [-9.97, 6.85, 38.05], [-8.36, 6.39, 35.57], [-9.56, 5.27, 33.14], [-9.99, 6.85, 30.71], [-8.4, 6.4, 28.2], [-12.01, 8.88, 38.05], [-10.4, 8.43, 35.57], [-11.6, 7.3, 33.14], [-12.04, 8.88, 30.73], [-10.43, 8.44, 28.28], [-1.04, 1.42, 38.05], [-9.92, 0.97, 35.57], [-3.14, 9.34, 33.14], [-1.06, 1.41, 30.74], [-9.95, 0.94, 28.29], [-3.07, 3.45, 38.05], [-1.46, 3.0, 35.57], [-2.66, 1.87, 33.14], [-3.11, 3.44, 30.72], [-1.51, 2.98, 28.29], [-5.11, 5.49, 38.05], [-3.5, 5.04, 35.57], [-4.7, 3.91, 33.14], [-5.13, 5.48, 30.72], [-3.53, 5.01, 28.25], [-4.33, 8.2, 38.05], [-2.72, 7.75, 35.57], [-3.92, 6.62, 33.14], [-4.37, 8.19, 30.72], [-2.75, 7.74, 28.26], [-3.85, 0.74, 38.05], [-2.24, 0.29, 35.57], [-5.96, 8.66, 33.14], [-3.88, 0.73, 30.73], [-2.28, 0.28, 28.28], [-5.89, 2.78, 38.05], [-4.28, 2.32, 35.57], [-5.48, 1.2, 33.14], [-5.92, 2.77, 30.74], [-4.33, 2.29, 28.28], [-7.93, 4.81, 38.05], [-6.32, 4.36, 35.57], [-7.52, 3.23, 33.14], [-7.95, 4.82, 30.75], [-6.35, 4.33, 28.27], [-7.15, 7.52, 38.05], [-5.54, 7.07, 35.57], [-6.74, 5.94, 33.14], [-7.18, 7.52, 30.73], [-5.54, 7.06, 28.33], [-6.67, 0.06, 38.05], [-7.58, 9.11, 35.57], [-8.78, 7.98, 33.14], [-6.69, 0.05, 30.74], [-7.61, 9.08, 28.26]], "relaxed_positions_A": [[-5.64, 8.17, 6.75], [-6.2, 0.91, 6.86], [-4.06, 3.18, 6.75], [-2.33, 0.04, 7.58], [-2.09, 5.64, 6.94], [-3.46, 4.68, 7.49], [-5.02, 1.97, 7.57], [-6.17, 6.75, 7.61], [-4.76, 5.77, 8.21], [-11.26, 2.93, 8.6], [-4.25, 8.81, 9.0], [-3.73, 1.03, 8.56], [-6.8, 7.37, 9.13], [-3.18, 4.2, 9.23], [-1.69, 3.52, 9.91], [-2.97, 8.07, 9.8], [-4.41, 5.26, 10.09], [-6.0, 4.75, 10.6], [-3.65, 0.97, 10.52], [-3.72, 6.79, 10.74], [-7.66, 9.4, 10.83], [-2.16, 2.08, 10.82], [-5.1, 9.38, 11.57], [-4.76, 2.11, 11.55], [-3.58, 4.67, 11.77], [-1.04, 0.96, 11.8], [-6.63, 6.95, 12.11], [-2.95, 6.27, 12.38], [-4.33, 3.38, 12.73], [-5.58, 8.13, 12.74], [-4.11, 7.33, 13.31], [-5.86, 3.98, 13.31], [-0.97, 0.72, 13.52], [-3.3, 2.74, 13.93], [-6.17, 8.98, 14.15], [-2.68, 5.63, 14.15], [-6.46, 4.83, 14.71], [-5.19, 0.08, 14.72], [-3.84, 6.69, 15.07], [-5.41, 6.02, 15.34], [-3.23, 2.51, 15.65], [-3.21, 8.29, 15.68], [-4.76, 1.39, 15.84], [-1.69, 3.61, 15.91], [-2.14, 1.36, 16.55], [-4.32, 3.59, 16.62], [-3.14, 6.18, 16.78], [-5.85, 2.47, 16.81], [-6.19, 8.45, 17.12], [-2.52, 7.78, 17.39], [-3.89, 4.89, 17.74], [-2.62, 0.15, 17.75], [-3.67, 8.84, 18.31], [-5.43, 5.49, 18.31], [-5.78, 2.23, 18.53], [-2.86, 4.25, 18.94], [-3.22, 0.99, 19.15], [-2.25, 7.14, 19.15], [-6.02, 6.34, 19.72], [-4.75, 1.59, 19.73], [-3.4, 8.2, 20.08], [-4.97, 7.53, 20.35], [-2.78, 4.02, 20.65], [-0.26, 0.31, 20.67], [-4.29, 2.86, 20.87], [-6.53, 5.13, 20.93], [-1.71, 2.91, 21.66], [-3.96, 5.15, 21.46], [-2.72, 7.71, 21.76], [-5.38, 3.97, 21.84], [-3.18, 0.32, 21.9], [-7.28, 9.26, 22.38], [-3.54, 6.4, 22.62], [-2.19, 1.5, 22.61], [-0.67, 0.79, 23.2], [-5.0, 6.99, 23.33], [-5.05, 3.79, 23.55], [-2.28, 5.68, 23.49], [-2.8, 1.99, 24.14], [-6.91, 8.79, 24.23], [-5.55, 7.77, 24.81], [-4.07, 3.04, 24.78], [-0.47, 0.29, 24.93], [-4.32, 8.81, 25.46], [-1.6, 4.96, 24.86], [-5.07, 1.88, 25.66], [-2.97, 4.13, 25.64], [-6.11, 6.56, 25.93], [-10.88, 8.17, 6.75], [-0.95, 0.91, 6.86], [-9.31, 3.18, 6.75], [-7.58, 0.04, 7.58], [-7.34, 5.64, 6.94], [-8.71, 4.68, 7.49], [-10.26, 1.97, 7.57], [-11.42, 6.75, 7.61], [-10.0, 5.77, 8.21], [-6.01, 2.93, 8.6], [-9.5, 8.81, 9.0], [-8.98, 1.03, 8.56], [-12.05, 7.37, 9.13], [-8.43, 4.2, 9.23], [-6.94, 3.52, 9.91], [-8.21, 8.07, 9.8], [-9.66, 5.26, 10.09], [-11.24, 4.75, 10.6], [-8.9, 0.97, 10.52], [-8.97, 6.79, 10.74], [-12.91, 9.4, 10.83], [-7.41, 2.08, 10.82], [-10.35, 9.38, 11.57], [-10.01, 2.11, 11.55], [-8.83, 4.67, 11.77], [-6.29, 0.96, 11.8], [-11.87, 6.95, 12.11], [-8.2, 6.27, 12.38], [-9.58, 3.38, 12.73], [-10.83, 8.13, 12.74], [-9.35, 7.33, 13.31], [-11.11, 3.98, 13.31], [-6.22, 0.72, 13.52], [-8.55, 2.74, 13.93], [-11.42, 8.98, 14.15], [-7.93, 5.63, 14.15], [-11.71, 4.83, 14.71], [-10.44, 0.08, 14.72], [-9.08, 6.69, 15.07], [-10.66, 6.02, 15.34], [-8.48, 2.51, 15.65], [-8.46, 8.29, 15.68], [-10.0, 1.39, 15.84], [-6.94, 3.61, 15.91], [-7.39, 1.36, 16.55], [-9.57, 3.59, 16.62], [-8.39, 6.18, 16.78], [-11.1, 2.47, 16.81], [-11.44, 8.45, 17.12], [-7.76, 7.78, 17.39], [-9.14, 4.89, 17.74], [-7.87, 0.15, 17.75], [-8.92, 8.84, 18.31], [-10.67, 5.49, 18.31], [-11.03, 2.23, 18.53], [-8.11, 4.25, 18.94], [-8.46, 0.99, 19.15], [-7.49, 7.14, 19.15], [-11.27, 6.34, 19.72], [-10.0, 1.59, 19.73], [-8.65, 8.2, 20.08], [-10.22, 7.53, 20.35], [-8.05, 4.03, 20.68], [-5.52, 0.31, 20.68], [-9.59, 2.89, 20.9], [-11.72, 5.1, 20.9], [-6.92, 2.88, 21.54], [-9.14, 5.05, 21.79], [-7.92, 7.67, 21.79], [-10.69, 4.0, 21.94], [-8.42, 0.38, 21.96], [-12.49, 9.22, 22.36], [-8.78, 6.48, 22.78], [-7.44, 1.59, 22.62], [-5.98, 0.82, 23.25], [-10.31, 7.21, 23.17], [-10.75, 3.95, 23.86], [-7.93, 6.01, 24.17], [-8.2, 2.44, 23.92], [-12.19, 8.73, 24.25], [-10.78, 7.76, 24.77], [-9.5, 3.06, 24.89], [-5.67, 0.35, 25.0], [-9.57, 8.84, 25.43], [-7.66, 5.62, 25.84], [-10.36, 1.76, 25.66], [-8.71, 4.16, 25.96], [-11.23, 6.3, 25.65], [-8.71, 2.01, 38.0], [-7.09, 1.55, 35.52], [-8.3, 0.43, 33.1], [-8.74, 2.07, 30.72], [-7.16, 1.67, 28.29], [-10.75, 4.04, 38.0], [-9.13, 3.59, 35.52], [-10.34, 2.46, 33.1], [-10.79, 4.12, 30.71], [-9.23, 3.71, 28.38], [-2.29, 6.08, 38.0], [-11.17, 5.63, 35.52], [-1.88, 4.5, 33.1], [-2.32, 6.14, 30.7], [-11.25, 5.76, 28.29], [-9.97, 6.76, 38.0], [-8.35, 6.3, 35.52], [-9.56, 5.18, 33.1], [-9.98, 6.82, 30.69], [-8.42, 6.44, 28.18], [-12.01, 8.79, 38.0], [-10.39, 8.34, 35.52], [-11.6, 7.21, 33.1], [-12.03, 8.85, 30.71], [-10.45, 8.48, 28.28], [-1.03, 1.33, 38.0], [-9.91, 0.88, 35.52], [-3.14, 9.25, 33.1], [-1.07, 1.39, 30.71], [-9.98, 0.98, 28.29], [-3.07, 3.36, 38.0], [-1.46, 2.91, 35.52], [-2.66, 1.79, 33.1], [-3.12, 3.42, 30.71], [-1.53, 3.03, 28.3], [-5.11, 5.4, 38.0], [-3.5, 4.95, 35.52], [-4.7, 3.82, 33.1], [-5.14, 5.46, 30.7], [-3.56, 5.07, 28.27], [-4.33, 8.11, 38.0], [-2.72, 7.66, 35.52], [-3.92, 6.53, 33.1], [-4.37, 8.17, 30.7], [-2.76, 7.79, 28.27], [-3.85, 0.65, 38.0], [-2.24, 0.2, 35.52], [-5.96, 8.57, 33.1], [-3.89, 0.7, 30.7], [-2.32, 0.34, 28.27], [-5.89, 2.69, 38.0], [-4.27, 2.23, 35.52], [-5.48, 1.11, 33.1], [-5.93, 2.75, 30.71], [-4.36, 2.35, 28.29], [-7.93, 4.72, 38.0], [-6.31, 4.27, 35.52], [-7.52, 3.14, 33.1], [-7.95, 4.8, 30.72], [-6.39, 4.39, 28.27], [-7.15, 7.44, 38.0], [-5.53, 6.98, 35.52], [-6.74, 5.86, 33.1], [-7.18, 7.5, 30.7], [-5.55, 7.12, 28.32], [-6.67, -0.03, 38.0], [-7.57, 9.02, 35.52], [-8.78, 7.89, 33.1], [-6.69, 0.03, 30.72], [-7.63, 9.13, 28.24]], "largest_force_eV_per_A": 0.058}, "notes_on_the_results": {"known_limit": "Against measurements of liquid metals on crystals with a gap, this method's works of separation did worse than predicting no change. They are those of ideal, clean faces, and can be many times the measured ones, above all on diamond, SiC and nitrides. ", "warnings": ["The joined cell has rearranged, moving an atom of Al in Al₂Ge₂O₇ by 1.2 Å, and another search could end elsewhere.", "Alone, the slab of Al₂Ge₂O₇ has rearranged, moving an atom of Al by 1.2 Å. Its bare levels are that slab's, and the work is measured against it."]}, "run_times": ["structure search with the learned potential PET-MAD and D3 (246 atoms): 847 s on 16 vCPUs (AMD EPYC).", "r²SCAN+rVV10 potentials and edges of a bulk crystal in our DFT code (22 atoms): 6 s on 16 vCPUs (AMD EPYC).", "HSE06 band edges of a bulk crystal in our DFT code (22 atoms): 12 s on 60 vCPUs (AMD EPYC).", "r²SCAN+rVV10 relaxation of a slab in our DFT code, 3 runs (70 to 246 atoms): 129 to 1,494 s each on 16 vCPUs (AMD EPYC, Intel Xeon).", "r²SCAN+rVV10 single point of a slab in our DFT code (246 atoms): 720 s on 60 vCPUs (Intel Xeon).", "r²SCAN+rVV10 single point of a slab in our DFT code, 2 runs (70 to 176 atoms): 140 to 185 s each on 16 vCPUs (AMD EPYC)."]}